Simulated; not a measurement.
{"series": "Pairs of P on a site of In with a defect on a site of P in zinc-blende InP, at the charge +2", "what_changes": "the partner", "about": "These values are gathered from the members' own records, and the series may have further members that aren't given here. A pair of members is compared in the methods that have both. The methods disagree on it if two put it in opposite orders, each by more than any stated margin, and it's otherwise too close to tell if one is within that margin. Signs are counted likewise. A percentage is null where the mean size is within the margin. Agreement between methods doesn't show that they're right.", "quantities": [{"quantity": "the relaxation volume with the Fermi level tied to the conduction band's edge, in Å³", "methods_and_checks": ["Plane-wave PAW DFT, from supercells' stresses, with each method on its own lattice. Against measurements, and as a share of their mean size, HSE06 missed the volumes of 12 dopants in Si, Ge, GaAs and diamond by 20% on average, the pressure shifts of 16 levels in Si, Ge, GaAs and InP by 19%, and the traceless dipoles of 6 defects in Si and diamond by 26%, with every clear sign right. Most of those levels' shifts are largely the band's own. No other host was checked, and so no oxide or nitride."], "members": [{"member": "N on a site of P", "note": "In the search this pair lay above its separated parts at every Fermi level, so it isn't bound, and would last only while they can't move.", "HSE06": 0.4, "DD-r²SCAN": -0.2, "r²SCAN": -0.6}, {"member": "Se on a site of P", "note": "In the search this pair lay above its separated parts at every Fermi level, so it isn't bound, and would last only while they can't move.", "HSE06": 28.5, "DD-r²SCAN": 28.2, "r²SCAN": 28.1}], "agreement": {"margin": 0.7, "all methods": {"on_each_member's_sign": {"agree": 1, "disagree": 0, "too_close_to_tell": 1}, "on_each_pair's_order": {"agree": 1, "disagree": 0}}, "DD-r²SCAN against HSE06": {"on_each_member's_sign": {"agree": 1, "disagree": 0, "too_close_to_tell": 1}, "on_each_pair's_order": {"agree": 1, "disagree": 0}, "mean_difference": -0.45, "mean_absolute_difference_as_percent_of_the_mean_size": 3.1, "mean_absolute_difference_in_changes_between_members_as_percent_of_their_mean_size": 1.1}, "r²SCAN against HSE06": {"on_each_member's_sign": {"agree": 1, "disagree": 0, "too_close_to_tell": 1}, "on_each_pair's_order": {"agree": 1, "disagree": 0}, "mean_difference": -0.7, "mean_absolute_difference_as_percent_of_the_mean_size": 4.8, "mean_absolute_difference_in_changes_between_members_as_percent_of_their_mean_size": 2.1}}}]}